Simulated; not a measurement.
{"formula": "Ca2CmNbO6", "space_group": "Pc", "property": "Bader charges", "method": {"name": "r²SCAN, with Bader's analysis of the density", "program": "our DFT code", "known_error": "In our tests on over 100 crystals, our DFT code's and VASP's mean charges of an element differed by 0.01 e in the median, and by about 0.3 e at most, in perchlorates, where our DFT code's match a calculation with all the electrons."}, "notes": ["A Bader charge is not an oxidation state: in a salt it's usually smaller, and in an alloy it also counts how the atoms share the space.", "Our own script averages the atoms' charges, and gives any maximum of the density on a bond between two like atoms of a non-metal or metalloid to those atoms.", "The values leave out spin–orbit coupling.", "The remaining notes are on the crystal's structure and ground state.", "Nearly all the compounds of Cm from which the hull is built are copies of like elements' compounds, so a missing competing phase is likelier than usual.", "In a wide-gap oxide of Ti, V, Nb, Ta, Mo or W, the gap in r²SCAN is typically 0 to 15% below the measured edge of absorption, by our tests.", "With spin–orbit coupling a gap in r²SCAN is usually too narrow, so it needn't be nearer the real one than the gap without.", "r²SCAN can choose the wrong magnetic order, or give one to a crystal that really has none."], "caution": "The crystal's structure or ground state is in some doubt; see the notes after the results.", "values": {"mean_charges_e": {"Ca": 1.59, "Cm": 2.1, "Nb": 2.86, "O": -1.35}, "mean_basin_volumes_Å3": {"Ca": 11.6, "Cm": 17.1, "Nb": 8.8, "O": 14.0}}, "structure": {"cell": {"a": 5.587, "b": 5.881, "c": 9.827, "beta": 124.35}, "sites": [["Ca", "2a", 0, 0.1939, 0], ["Ca", "2a", 0.2292, 0.2462, 0.7465], ["Cm", "2a", 0.4565, 0.3102, 0.4907], ["Nb", "2a", 0.729, 0.2472, 0.2453], ["O", "2a", 0.0814, 0.0732, 0.3057], ["O", "2a", 0.39, 0.4274, 0.1943], ["O", "2a", 0.4942, 0.0401, 0.6744], ["O", "2a", 0.6208, 0.3049, 0.0182], ["O", "2a", 0.8322, 0.1904, 0.476], ["O", "2a", 0.9819, 0.474, 0.8217]], "relaxed_in": "r²SCAN", "starting_structure": "a guess, made by putting other elements into another crystal's structure, with its cell estimated from like compounds, by learned potentials and a fit to DFT's volumes"}, "ground_state": {"method": "r²SCAN", "program": "our DFT code", "energy_above_hull_meV_per_atom": 1, "magnetic_order": "antiferromagnetic", "kind_of_order_is_decided_in_this_method": false}, "notes_on_the_results": {"notes": ["The remaining notes are on the crystal's structure and ground state.", "The magnetic order is undecided, since the lowest states are too close to rank with confidence.", "The gap depends on the order: in r²SCAN and on the same k-points, another state, with a net moment of 7.0 μB per formula unit, has a gap that is 0.17 eV narrower.", "The ground state's band edges weren't searched for again with spin–orbit coupling, so its gap with that may be too wide."]}, "run_times": {"this_property": ["Our DFT code, r²SCAN single point with Bader charges (40 atoms, 75 k-points, spin-polarised): 1.9 min on 16 vCPUs (Intel Xeon)."]}}